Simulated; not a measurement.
{"series": "Adsorption of Ru(EtCp)2 on H-ended (100) faces", "what_changes": "the semiconductor", "about": "These values are gathered from the members' own records, and the series may have further members that aren't given here. A pair of members is compared in the methods that have both. The methods disagree on it if two put it in opposite orders, each by more than any stated margin, and it's otherwise too close to tell if one is within that margin. Signs are counted likewise. A percentage is null where the mean size is within the margin. Agreement between methods doesn't show that they're right.", "quantities": [{"quantity": "adsorption energy, in eV", "methods_and_checks": ["Plane-wave PAW DFT, with one adsorbate in a periodic slab's cell. A learned potential proposed the poses, r²SCAN+rVV10 relaxed the best, and the other functionals took its lowest structure, which they relaxed again on metals and left as it was elsewhere, so another form may be lower in them. Each value is for the lowest structure found in which the adsorbate stays whole, counted from the clean slab and the free adsorbate, and is negative for binding. A member that reacted in every start, or in effect in its lowest structure, is missing. Reactions weren't searched for and no barrier was calculated, so a member with no remark on a lower product may be only metastable too. Members can also differ in their cell, as each one's coverage shows, and unlike surfaces in their slab's thickness and in how fully they're ended."], "members": [{"member": "diamond(100)-(2×1), with one H on each dimer atom", "note": "1.0 per nm²; no bond to the surface; its class is unchecked against measurements", "r²SCAN+rVV10": -0.79, "rev-vdW-DF2": -0.67, "RPBE-D3": -0.72, "HSE06-D3": -0.81, "ωB97M-V": -0.95}, {"member": "Si₀.₅Ge₀.₅(100)-(2×1), with one H on each dimer atom", "note": "0.8 per nm²; no bond to the surface; its class is unchecked against measurements", "r²SCAN+rVV10": -0.64, "rev-vdW-DF2": -0.59, "RPBE-D3": -0.61, "HSE06-D3": -0.79, "ωB97M-V": -0.79}, {"member": "Ge(100)-(2×1), with one H on each dimer atom", "note": "0.8 per nm²; no bond to the surface; its class is unchecked against measurements", "r²SCAN+rVV10": -0.64, "rev-vdW-DF2": -0.59, "RPBE-D3": -0.62, "HSE06-D3": -0.83, "ωB97M-V": -0.78}], "agreement": {"margin": 0.05, "all methods": {"on_each_member's_sign": {"agree": 3, "disagree": 0}, "on_each_pair's_order": {"agree": 0, "disagree": 0, "too_close_to_tell": 3}}, "rev-vdW-DF2 against r²SCAN+rVV10": {"on_each_member's_sign": {"agree": 3, "disagree": 0}, "on_each_pair's_order": {"agree": 2, "disagree": 0, "too_close_to_tell": 1}, "mean_difference": 0.0733, "mean_absolute_difference_as_percent_of_the_mean_size": 10.6, "mean_absolute_difference_in_changes_between_members_as_percent_of_their_mean_size": 46.7}, "RPBE-D3 against r²SCAN+rVV10": {"on_each_member's_sign": {"agree": 3, "disagree": 0}, "on_each_pair's_order": {"agree": 2, "disagree": 0, "too_close_to_tell": 1}, "mean_difference": 0.04, "mean_absolute_difference_as_percent_of_the_mean_size": 5.8, "mean_absolute_difference_in_changes_between_members_as_percent_of_their_mean_size": 33.3}, "HSE06-D3 against r²SCAN+rVV10": {"on_each_member's_sign": {"agree": 3, "disagree": 0}, "on_each_pair's_order": {"agree": 0, "disagree": 0, "too_close_to_tell": 3}, "mean_difference": -0.12, "mean_absolute_difference_as_percent_of_the_mean_size": 17.4, "mean_absolute_difference_in_changes_between_members_as_percent_of_their_mean_size": 113.3}, "ωB97M-V against r²SCAN+rVV10": {"on_each_member's_sign": {"agree": 3, "disagree": 0}, "on_each_pair's_order": {"agree": 2, "disagree": 0, "too_close_to_tell": 1}, "mean_difference": -0.15, "mean_absolute_difference_as_percent_of_the_mean_size": 21.7, "mean_absolute_difference_in_changes_between_members_as_percent_of_their_mean_size": 13.3}}}]}